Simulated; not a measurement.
{"material": "P6₃mc InN(11-20) on Pnma CaSc₂O₄(100)", "family": "junctions of semiconductors and insulators", "design": {"substrate": "CaSc2O4", "film": "InN", "fit": 1}, "method": "One abrupt interface between two stoichiometric slabs in vacuum, at 0 K, with the film strained to the substrate. Indices are on the axes of each space group's standard setting. Each crystal was relaxed beforehand in r²SCAN+rVV10 in VASP. The learned potential PET-MAD ranked its faces and endings, and with D3 chose the arrangement, and but for magnetic metals and some other magnets set the film's thinning and inner displacements and each slab's far face, which DFT holds as they are. r²SCAN+rVV10 in our DFT code (PAW, 480 eV, dipole correction) relaxed up to 6 Å on each side of the interface, and the same atoms of each slab alone, for up to three pairs of endings. The values are those of the pair with the highest work of separation less the cost of its two cuts, which is the potential's less what the bare slabs gain in DFT. Band edges are those of the unstrained bulk crystals in HSE06, plus any spin–orbit shift from r²SCAN in VASP, lined up by the atoms' potentials in each slab's middle, and followed to the interface along any field there.", "check_against_measurements": {"summary": "The valence offsets were compared with published measurements on 103 pairs, whatever face was measured, and the conduction offsets on 40, many of them derived from measured gaps. They were 0.91 and 0.93 eV off (root mean square). Half of the valence offsets were within 0.38 eV, but 19 missed by over 1 eV, and the worst by 3.9 eV. Sorted afterwards, those with a face that is said to be made neutral by a partly filled plane, or with a warning of a field, did no better than predicting no change, and those with a gap of over 6 eV were about 1.2 eV off. The work and the dipole are unchecked. About a fifth of the library was added after this comparison: most of its magnets, ordered alloys and semimetals, every crystal of over 24 atoms, and those with Pr, Nd or a noble gas.", "properties": {"valence offset": {"bar": "missed, with a mean error in a change of 0.92 eV, against a bar of 0.35 and 1.76 for predicting no change", "least_change_taken_as_resolved": "0.95 eV"}, "conduction offset": {"bar": "missed, with a mean error in a change of 0.70 eV, against a bar of 0.35 and 1.42 for predicting no change", "least_change_taken_as_resolved": "0.95 eV"}}}, "warnings": ["Only those faces of CaSc₂O₄ that have small cells were tried, so it may have one of lower energy.", "Nothing tests how far the two crystals would react in time, or whether this interface could be grown. Other faces, endings or oxygen contents can give very different values."], "caution": "Some of these results are doubtful; see the notes after them.", "substrate": {"formula": "CaSc2O4", "space_group": "Pnma", "lattice_lengths_A": [9.422, 3.139, 11.103], "face": "(100)", "cells_in_the_ending": 1, "outer_planes_before_relaxing": "Ca, O at 0.3 Å, O at 1.1 Å, Sc₂O at 1.6 Å (the cut goes through a plane of Ca₂, and leaves it partly filled, with Ca)", "on_the_relaxed_bare_face": "each element's outermost atom lies at a depth of 0.0 Å for Ca, 0.1 Å for O and 1.3 Å for Sc", "hse06_gap_eV": 5.2, "r2scan_rvv10_gap_without_spin_orbit_coupling_eV": 3.99, "spin_orbit_coupling_included": false, "bare_ionisation_energy_eV": 5.53, "bare_electron_affinity_eV": 0.33}, "film": {"formula": "InN", "space_group": "P6_3mc", "lattice_lengths_A": [3.54, 3.54, 5.723], "face": "(11-20)", "cells_in_the_ending": 1, "outer_planes_before_relaxing": "In₂N₂, In₂N₂ at 1.8 Å", "on_the_relaxed_bare_face": "each element's outermost atom lies at a depth of 0.0 Å for N and 0.2 Å for In", "note": "The lattice lengths are the unstrained crystal's, and the bare levels the strained film's.", "hse06_gap_eV": 0.68, "r2scan_rvv10_gap_without_spin_orbit_coupling_eV": 0.04, "spin_orbit_coupling_included": true, "bare_ionisation_energy_eV": 5.95, "bare_electron_affinity_eV": 5.26}, "fit": "2 cells of InN(11-20) on 2 of CaSc₂O₄(100), with [1-100] along [010], in 69.7 Å² and 216 atoms; the film is strained by +2.4% and −3.0% in the plane and +0.2% along its normal", "values": {"valence_offset_eV": 1.09, "conduction_offset_eV": -3.42, "work_of_separation_J_per_m2": 0.76, "shortest_distance_across_A": 2.17, "interface_dipole_eV": 1.5, "alignment": "straddling (type I), with the lower conduction edge in InN and the higher valence edge in InN"}, "standard_errors": {}, "definitions": {"valence_offset_eV": "The film's valence edge less the substrate's.", "conduction_offset_eV": "The film's conduction edge less the substrate's.", "work_of_separation_J_per_m2": "The energy to part the interface into two relaxed slabs, with the film still strained.", "shortest_distance_across_A": "The shortest distance between an atom of the substrate and one of the film.", "interface_dipole_eV": "How far joining raises the film's levels against the substrate's, from where a common vacuum level puts them."}, "search": ["the learned potential PET-MAD, with D3's dispersion, relaxed 32 placings, and has a work of separation of 0.80 J/m² for this one", "CaSc₂O₄ ends, before relaxing and in one cell of its face, in Ca, O at 0.3 Å, O at 1.1 Å, Sc₂O at 1.6 Å (the cut goes through a plane of Ca₂, and leaves it partly filled, with Ca)", "InN ends, before relaxing and in one cell of its face, in In₂N₂, In₂N₂ at 1.8 Å"], "other_endings": [], "bonding": "shortest distance across 2.17 Å (In–O, the film's atom first); contacts within 1.17 times their covalent radii and 0.7 Å of both atoms' shortest: In–O 2.9 per nm² at 2.17–2.27 Å, N–Ca 2.9 per nm² at 2.36–2.44 Å, In–Ca 1.4 per nm² at 2.95 Å", "structure": {"cell_A": [[6.279, 0.0, 0.0], [0.0, 11.103, 0.0], [0.0, 0.0, 56.0]], "symbols": "Ca O O Sc O Sc O O Sc Sc O O O Ca Ca O O Sc O Sc O O Sc Sc O O O Ca Ca O O Sc O Sc O O Sc Sc O O O Ca Ca O O O Sc Sc O O Sc Sc O O O Ca Ca O O Sc O Sc O O Sc Sc O O O Ca Ca O O Sc O Sc O O Sc Sc O O O Ca Ca O O Sc O Sc O O Sc Sc O O O Ca Ca O O O Sc Sc O O Sc Sc O O O Ca In In N N In In N N In In N N In In N N In In N N In In N N In In N N In In N N In In N N In In N N In In N N In In N N In In N N In In N N In In N N In In N N In In N N In In N N In In N N In In N N In In N N In In N N In In N N In In N N In In N N In In N N", "substrate_atoms": 112, "positions_from_the_learned_potential_A": [[2.36, 9.28, 7.4], [0.79, 7.64, 7.54], [0.79, 10.88, 8.11], [2.35, 1.17, 8.81], [2.36, 4.76, 8.71], [2.35, 6.74, 8.7], [0.78, 2.29, 9.28], [2.36, 8.76, 9.67], [0.79, 4.31, 9.91], [0.79, 9.88, 10.25], [0.79, 6.43, 10.16], [2.36, 0.26, 10.58], [2.35, 3.62, 11.38], [0.78, 1.82, 11.75], [2.36, 7.18, 11.78], [0.78, 9.2, 12.17], [0.78, 5.81, 12.94], [2.35, 4.36, 13.36], [2.35, 0.84, 13.36], [2.35, 9.86, 13.45], [0.78, 3.15, 13.92], [2.35, 7.95, 14.31], [0.78, 1.25, 14.78], [0.78, 6.74, 14.87], [0.78, 10.26, 14.87], [2.35, 5.29, 15.29], [2.35, 1.92, 16.08], [0.78, 3.85, 16.42], [2.35, 9.4, 16.52], [0.78, 7.47, 16.86], [0.78, 10.84, 17.65], [2.35, 1.19, 18.07], [2.35, 4.71, 18.07], [2.35, 6.8, 18.16], [0.78, 2.4, 18.63], [2.35, 8.7, 19.02], [0.78, 4.31, 19.49], [0.78, 9.91, 19.58], [0.78, 6.4, 19.58], [2.35, 0.26, 20.0], [2.36, 3.64, 20.74], [0.79, 1.64, 21.14], [2.38, 7.33, 21.22], [0.79, 9.17, 21.61], [0.78, 5.82, 22.31], [2.4, 0.78, 22.78], [2.37, 4.34, 22.68], [2.33, 9.82, 23.09], [0.78, 3.15, 23.17], [2.36, 7.85, 23.76], [0.75, 1.2, 24.18], [0.79, 6.66, 24.11], [0.77, 10.29, 24.24], [2.37, 5.25, 24.62], [2.26, 2.07, 25.33], [0.77, 3.86, 25.62], [5.5, 9.28, 7.4], [3.93, 7.64, 7.54], [3.93, 10.88, 8.11], [5.49, 1.17, 8.81], [5.49, 4.76, 8.71], [5.49, 6.74, 8.7], [3.92, 2.29, 9.28], [5.5, 8.76, 9.67], [3.93, 4.31, 9.91], [3.93, 9.88, 10.25], [3.93, 6.43, 10.16], [5.49, 0.26, 10.58], [5.49, 3.62, 11.38], [3.92, 1.82, 11.75], [5.5, 7.18, 11.78], [3.92, 9.2, 12.17], [3.92, 5.81, 12.94], [5.49, 4.36, 13.36], [5.49, 0.84, 13.36], [5.49, 9.86, 13.45], [3.92, 3.15, 13.92], [5.49, 7.95, 14.31], [3.92, 1.25, 14.78], [3.92, 6.74, 14.87], [3.92, 10.26, 14.87], [5.49, 5.29, 15.29], [5.49, 1.92, 16.08], [3.92, 3.85, 16.42], [5.49, 9.4, 16.52], [3.92, 7.47, 16.86], [3.92, 10.84, 17.65], [5.49, 1.19, 18.07], [5.49, 4.71, 18.07], [5.49, 6.8, 18.16], [3.92, 2.4, 18.63], [5.49, 8.7, 19.02], [3.92, 4.31, 19.49], [3.92, 9.91, 19.58], [3.92, 6.4, 19.58], [5.49, 0.26, 20.0], [5.49, 3.64, 20.74], [3.92, 1.64, 21.12], [5.48, 7.33, 21.22], [3.92, 9.19, 21.63], [3.94, 5.84, 22.38], [5.44, 0.77, 22.75], [5.49, 4.34, 22.67], [5.51, 9.8, 23.07], [3.93, 3.14, 23.18], [5.5, 7.83, 23.71], [3.96, 1.18, 24.15], [3.93, 6.74, 24.31], [3.95, 10.29, 24.57], [5.51, 5.27, 24.72], [5.52, 1.99, 25.28], [3.96, 3.66, 25.44], [3.68, 10.07, 48.34], [1.99, 1.74, 48.34], [3.91, 2.49, 48.6], [1.76, 10.81, 48.6], [0.72, 10.19, 46.84], [4.96, 1.86, 46.84], [0.73, 2.49, 46.79], [4.94, 10.81, 46.79], [3.87, 10.19, 45.0], [1.81, 1.86, 45.0], [3.88, 2.48, 45.04], [1.79, 10.8, 45.03], [0.74, 10.2, 43.25], [4.94, 1.87, 43.25], [0.73, 2.49, 43.25], [4.94, 10.81, 43.25], [3.87, 10.2, 41.48], [1.8, 1.87, 41.48], [3.87, 2.49, 41.48], [1.8, 10.81, 41.48], [0.74, 10.2, 39.71], [4.94, 1.87, 39.71], [0.73, 2.49, 39.71], [4.94, 10.81, 39.71], [3.87, 10.2, 37.93], [1.8, 1.87, 37.93], [3.87, 2.49, 37.93], [1.8, 10.81, 37.93], [0.74, 10.2, 36.16], [4.94, 1.87, 36.16], [0.73, 2.49, 36.16], [4.94, 10.81, 36.16], [3.87, 10.2, 34.39], [1.8, 1.87, 34.39], [3.87, 2.49, 34.39], [1.8, 10.81, 34.39], [0.74, 10.2, 32.61], [4.94, 1.87, 32.61], [0.73, 2.49, 32.61], [4.94, 10.81, 32.61], [3.88, 10.24, 30.76], [1.79, 1.85, 30.84], [3.89, 2.42, 30.83], [1.79, 10.81, 30.83], [0.76, 10.21, 29.01], [4.99, 1.75, 29.0], [0.75, 2.45, 29.0], [4.92, 10.69, 28.82], [3.84, 9.94, 26.85], [2.1, 1.59, 27.46], [3.83, 2.8, 27.61], [1.92, 10.65, 27.32], [3.68, 4.52, 48.34], [1.99, 7.29, 48.34], [3.91, 8.04, 48.6], [1.76, 5.26, 48.6], [0.72, 4.64, 46.84], [4.96, 7.42, 46.84], [0.73, 8.04, 46.79], [4.94, 5.26, 46.79], [3.87, 4.64, 45.0], [1.81, 7.41, 45.0], [3.88, 8.03, 45.04], [1.79, 5.25, 45.03], [0.74, 4.64, 43.25], [4.94, 7.42, 43.25], [0.73, 8.04, 43.25], [4.94, 5.26, 43.25], [3.87, 4.64, 41.48], [1.8, 7.42, 41.48], [3.87, 8.04, 41.48], [1.8, 5.26, 41.48], [0.74, 4.64, 39.71], [4.94, 7.42, 39.71], [0.73, 8.04, 39.71], [4.94, 5.26, 39.71], [3.87, 4.64, 37.93], [1.8, 7.42, 37.93], [3.87, 8.04, 37.93], [1.8, 5.26, 37.93], [0.74, 4.64, 36.16], [4.94, 7.42, 36.16], [0.73, 8.04, 36.16], [4.94, 5.26, 36.16], [3.87, 4.64, 34.39], [1.8, 7.42, 34.39], [3.87, 8.04, 34.39], [1.8, 5.26, 34.39], [0.74, 4.64, 32.61], [4.94, 7.42, 32.61], [0.73, 8.04, 32.61], [4.94, 5.26, 32.61], [3.81, 4.56, 31.02], [1.8, 7.43, 30.87], [3.86, 8.08, 30.81], [1.77, 5.25, 30.82], [0.52, 4.6, 29.16], [4.89, 7.56, 28.97], [0.69, 8.05, 29.09], [4.87, 5.44, 29.34], [3.38, 4.73, 28.12], [1.89, 7.43, 27.5], [3.9, 7.78, 26.98], [1.52, 5.32, 27.4]], "relaxed_positions_A": [[2.36, 9.28, 7.4], [0.79, 7.64, 7.54], [0.79, 10.88, 8.11], [2.35, 1.17, 8.81], [2.36, 4.76, 8.71], [2.35, 6.74, 8.7], [0.78, 2.29, 9.28], [2.36, 8.76, 9.67], [0.79, 4.31, 9.91], [0.79, 9.88, 10.25], [0.79, 6.43, 10.16], [2.36, 0.26, 10.58], [2.35, 3.62, 11.38], [0.78, 1.82, 11.75], [2.36, 7.18, 11.78], [0.78, 9.2, 12.17], [0.78, 5.81, 12.94], [2.35, 4.36, 13.36], [2.35, 0.84, 13.36], [2.35, 9.86, 13.45], [0.78, 3.15, 13.92], [2.35, 7.95, 14.31], [0.78, 1.25, 14.78], [0.78, 6.74, 14.87], [0.78, 10.26, 14.87], [2.35, 5.29, 15.29], [2.35, 1.92, 16.08], [0.78, 3.85, 16.42], [2.35, 9.4, 16.52], [0.78, 7.47, 16.86], [0.78, 10.84, 17.65], [2.35, 1.19, 18.07], [2.35, 4.71, 18.07], [2.35, 6.8, 18.16], [0.78, 2.4, 18.63], [2.35, 8.7, 19.02], [0.78, 4.31, 19.49], [0.78, 9.91, 19.58], [0.78, 6.4, 19.58], [2.35, 0.26, 20.0], [2.36, 3.64, 20.74], [0.79, 1.64, 21.13], [2.37, 7.33, 21.21], [0.79, 9.17, 21.62], [0.78, 5.82, 22.32], [2.4, 0.78, 22.78], [2.36, 4.34, 22.68], [2.32, 9.81, 23.08], [0.78, 3.15, 23.19], [2.36, 7.85, 23.77], [0.74, 1.19, 24.18], [0.79, 6.66, 24.11], [0.77, 10.29, 24.24], [2.37, 5.25, 24.62], [2.26, 2.06, 25.34], [0.78, 3.87, 25.61], [5.5, 9.28, 7.4], [3.93, 7.64, 7.54], [3.93, 10.88, 8.11], [5.49, 1.17, 8.81], [5.49, 4.76, 8.71], [5.49, 6.74, 8.7], [3.92, 2.29, 9.28], [5.5, 8.76, 9.67], [3.93, 4.31, 9.91], [3.93, 9.88, 10.25], [3.93, 6.43, 10.16], [5.49, 0.26, 10.58], [5.49, 3.62, 11.38], [3.92, 1.82, 11.75], [5.5, 7.18, 11.78], [3.92, 9.2, 12.17], [3.92, 5.81, 12.94], [5.49, 4.36, 13.36], [5.49, 0.84, 13.36], [5.49, 9.86, 13.45], [3.92, 3.15, 13.92], [5.49, 7.95, 14.31], [3.92, 1.25, 14.78], [3.92, 6.74, 14.87], [3.92, 10.26, 14.87], [5.49, 5.29, 15.29], [5.49, 1.92, 16.08], [3.92, 3.85, 16.42], [5.49, 9.4, 16.52], [3.92, 7.47, 16.86], [3.92, 10.84, 17.65], [5.49, 1.19, 18.07], [5.49, 4.71, 18.07], [5.49, 6.8, 18.16], [3.92, 2.4, 18.63], [5.49, 8.7, 19.02], [3.92, 4.31, 19.49], [3.92, 9.91, 19.58], [3.92, 6.4, 19.58], [5.49, 0.26, 20.0], [5.49, 3.64, 20.75], [3.92, 1.64, 21.12], [5.48, 7.32, 21.21], [3.92, 9.19, 21.63], [3.94, 5.83, 22.38], [5.44, 0.77, 22.76], [5.49, 4.34, 22.67], [5.51, 9.79, 23.07], [3.92, 3.14, 23.19], [5.5, 7.82, 23.7], [3.95, 1.18, 24.15], [3.93, 6.72, 24.28], [3.95, 10.29, 24.59], [5.5, 5.26, 24.72], [5.51, 2.0, 25.29], [3.96, 3.67, 25.44], [3.68, 10.07, 48.36], [1.99, 1.74, 48.36], [3.91, 2.49, 48.62], [1.76, 10.82, 48.62], [0.71, 10.2, 46.86], [4.95, 1.87, 46.86], [0.73, 2.49, 46.81], [4.94, 10.82, 46.81], [3.86, 10.19, 45.02], [1.8, 1.86, 45.02], [3.88, 2.48, 45.06], [1.79, 10.81, 45.06], [0.73, 10.2, 43.27], [4.93, 1.87, 43.27], [0.73, 2.49, 43.27], [4.94, 10.82, 43.27], [3.87, 10.2, 41.5], [1.79, 1.87, 41.5], [3.87, 2.49, 41.5], [1.8, 10.82, 41.5], [0.73, 10.2, 39.73], [4.93, 1.87, 39.73], [0.73, 2.49, 39.73], [4.94, 10.82, 39.73], [3.87, 10.2, 37.95], [1.79, 1.87, 37.95], [3.87, 2.49, 37.95], [1.8, 10.82, 37.95], [0.73, 10.2, 36.18], [4.93, 1.87, 36.18], [0.73, 2.49, 36.18], [4.94, 10.82, 36.18], [3.87, 10.2, 34.41], [1.79, 1.87, 34.41], [3.87, 2.49, 34.41], [1.8, 10.82, 34.41], [0.73, 10.2, 32.63], [4.93, 1.87, 32.63], [0.73, 2.49, 32.63], [4.94, 10.82, 32.63], [3.88, 10.26, 30.77], [1.79, 1.87, 30.85], [3.89, 2.43, 30.85], [1.79, 10.83, 30.87], [0.76, 10.24, 29.04], [4.98, 1.78, 29.0], [0.75, 2.46, 29.01], [4.92, 10.71, 28.84], [3.85, 9.94, 26.83], [2.1, 1.6, 27.46], [3.8, 2.85, 27.64], [1.94, 10.65, 27.35], [3.68, 4.52, 48.36], [1.99, 7.3, 48.36], [3.91, 8.04, 48.62], [1.76, 5.27, 48.62], [0.71, 4.64, 46.86], [4.95, 7.42, 46.86], [0.73, 8.04, 46.81], [4.94, 5.27, 46.81], [3.86, 4.64, 45.02], [1.8, 7.42, 45.02], [3.88, 8.03, 45.06], [1.79, 5.26, 45.06], [0.73, 4.65, 43.27], [4.93, 7.43, 43.27], [0.73, 8.04, 43.27], [4.94, 5.27, 43.27], [3.87, 4.65, 41.5], [1.79, 7.43, 41.5], [3.87, 8.04, 41.5], [1.8, 5.27, 41.5], [0.73, 4.65, 39.73], [4.93, 7.43, 39.73], [0.73, 8.04, 39.73], [4.94, 5.27, 39.73], [3.87, 4.65, 37.95], [1.79, 7.43, 37.95], [3.87, 8.04, 37.95], [1.8, 5.27, 37.95], [0.73, 4.65, 36.18], [4.93, 7.43, 36.18], [0.73, 8.04, 36.18], [4.94, 5.27, 36.18], [3.87, 4.65, 34.41], [1.79, 7.43, 34.41], [3.87, 8.04, 34.41], [1.8, 5.27, 34.41], [0.73, 4.65, 32.63], [4.93, 7.43, 32.63], [0.73, 8.04, 32.63], [4.94, 5.27, 32.63], [3.82, 4.57, 31.02], [1.8, 7.43, 30.88], [3.85, 8.1, 30.85], [1.77, 5.25, 30.84], [0.52, 4.61, 29.16], [4.9, 7.58, 29.01], [0.69, 8.08, 29.13], [4.88, 5.45, 29.36], [3.38, 4.81, 28.1], [1.87, 7.46, 27.51], [3.9, 7.78, 27.04], [1.5, 5.37, 27.39]], "largest_force_eV_per_A": 0.021}, "notes_on_the_results": {"warnings": ["CaSc₂O₄'s bare levels, and so the dipole, are those of its partly filled plane, and may be far from a real surface's. So may the line-up, where the crystals hardly bond.", "r²SCAN all but closes InN's gap, so its edges are less sure."]}, "run_times": ["structure search with the learned potential PET-MAD and D3 (216 atoms): 344 s on 16 vCPUs (Intel Xeon).", "r²SCAN+rVV10 potentials and edges of a bulk crystal in our DFT code, 2 runs (4 to 28 atoms): 4 to 17 s each on 16 vCPUs (AMD EPYC, Intel Xeon).", "HSE06 band edges of a bulk crystal in our DFT code (28 atoms): 17 s on 60 vCPUs (AMD EPYC).", "HSE06 band edges of a bulk crystal in our DFT code (4 atoms): 6 s on 16 vCPUs (AMD EPYC).", "r²SCAN+rVV10 relaxation of a slab in our DFT code, 3 runs (104 to 216 atoms): 117 to 2,384 s each on 16 vCPUs (Intel Xeon).", "r²SCAN+rVV10 single point of a slab in our DFT code, 3 runs (104 to 216 atoms): 67 to 284 s each on 16 vCPUs (AMD EPYC, Intel Xeon)."]}